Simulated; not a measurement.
{"property": "ideal tensile strength", "host": "Cu", "host_structure": "fcc", "load": "tension along [1 1 0]", "guest": "Zn on 1 of 16 Cu sites", "cell": "Cu15Zn", "series": ["The ideal strength of fcc Cu in tension along [1 1 0], with a guest on 1 of 16 Cu sites", "The ideal strength of fcc Cu in tension along [1 1 0], by its share of Zn on Cu sites"], "definition": "The crystal is stretched along [1 1 0], which is z, with its atoms and the other five stresses relaxed. The x axis is along [0 0 1]. The guests form an ordered, neutral superlattice, whether or not so much would dissolve. Its planes of guests can set the peak, so a random solution's strength may be quite different. The ideal strength is the first peak of the true stress against the engineering strain, along a path that keeps the cell's periodicity and the symmetry that the load leaves. It is an upper bound for a crystal with no defects, and real ones usually fail far below it.", "method": "r²SCAN, PBEsol and RPBE each relaxed the crystal and followed its own path, in VASP 6.6.1 (a patched build), in a cell of 16 atoms with 729 k-points and Methfessel–Paxton smearing of 0.5 eV. All values are from plane waves to 600 eV and the PAW datasets Cu_GW and Zn_GW. Stresses were corrected for the basis's Pulay stress. An optimiser of ours relaxed whatever the load's symmetry leaves free, until what was left should change the stress by about 1% or 0.02 GPa, though a point, even the peak, can be some 6% high where the crystal is about to give way. The highest point was then nudged, within that symmetry, and relaxed again more tightly. A fall of under 2% or 0.12 GPa isn't counted as a peak. The peak is the highest calculated point, so its strain can be off by half a step, and its stress can be about 2% low. The runs had no spin. With no load, the cell was also relaxed from a shake, which found nothing over 0.015 eV lower. The pure host's path, on its own usual k-mesh, was tested near its highest stress, and further back if it was unstable there. The test took the phonons by finite displacements (Phonopy), at the 32 wavevectors of a supercell of 32 atoms with 288 k-points, and long waves in every direction from the elastic constants under that stress. It misses instabilities at other wavevectors, and any that has healed by that strain. Wavevectors are in the conventional cell's reciprocal vectors. There is no spin–orbit coupling, zero-point motion or temperature.", "known_errors": "Values of this sort haven't been checked against measurements. In a sample of cases, a finer k-mesh with less smearing moved most peaks by under 1%, but several metals' by up to 7%. Where a curve pauses, the mesh can also decide whether that pause counts as the first peak, and so change the value severalfold. Single points in a second code, our DFT code, on the same structures gave most peak stresses within 2%, and all over 1 GPa within 6%. A metal's first slope is less certain than its peak. In tests of a metal with a guest, the finer mesh moved changes from the pure host of under 20% by up to 2 percentage points, so a smaller change means little.", "peak_stress_GPa": {"r2SCAN": 5.16, "PBEsol": 5.39, "RPBE": 4.25}, "strain_at_the_peak_percent": {"r2SCAN": 7.5, "PBEsol": 7.5, "RPBE": 7.5}, "how_the_path_ends": {"r2SCAN, PBEsol and RPBE": "The stress passes through a smooth peak."}, "earlier_instability": "Whether a distortion that the path forbids sets in earlier wasn't tested. In r²SCAN, in the pure host, no tested phonon or long wave is clearly unstable at a strain of 6.2%, where the stress is 98% of its highest.", "pure_host_peak_stress_on_the_same_k_points_GPa": {"r2SCAN": 5.43, "PBEsol": 5.67, "RPBE": 4.43}, "agreement_on_the_change": "The methods agree on the sign. They span 1 percentage points, or 21% of their mean size.", "unstrained_crystal": {"space_group": "Im-3m (229)", "conventional_cell_to_which_the_indices_refer_as_a_mean_over_the_supercell": {"r2SCAN": {"a_ang": 3.586}, "PBEsol": {"a_ang": 3.575}, "RPBE": {"a_ang": 3.686}}, "volume_that_the_guest_adds_good_to_about_1_r2SCAN_ang3": 1.9, "structure_r2SCAN": {"cell_ang": [[3.586, 0.0, 5.071], [3.586, -5.071, 0.0], [3.586, 5.071, 0.0]], "atoms_ang": ["Cu 1.800 1.273 1.273", "Cu 3.586 2.535 2.535", "Cu 5.371 3.798 3.798", "Cu 1.800 -1.273 1.273", "Cu 3.586 0.000 2.525", "Cu 5.386 1.273 3.798", "Cu 3.586 2.525 0.000", "Cu 3.586 -2.535 2.535", "Cu 5.386 -1.273 3.798", "Cu 3.586 0.000 0.000", "Cu 5.371 1.273 1.273", "Cu 5.371 -3.798 3.798", "Cu 3.586 -2.525 0.000", "Cu 5.371 -1.273 1.273", "Cu 7.171 0.000 2.546", "Zn 0.000 0.000 0.000"]}}, "path_r2SCAN": {"columns": ["strain_percent", "stress_GPa", "energy_meV_per_atom", "volume_change_percent", "strain_along_x_percent", "strain_along_y_percent", "the_Cu–Cu_bond_that_stretches_most_ang"], "rows": ["0.0 | -0.01 | 0.0 | 0.0 | 0.0 | 0.0 | 2.525", "1.0 | 1.41 | 0.5 | 0.3 | -0.8 | 0.2 | 2.551", "2.5 | 3.07 | 2.9 | 0.7 | -2.1 | 0.4 | 2.59", "5.0 | 4.75 | 9.9 | 1.2 | -4.5 | 0.9 | 2.656", "6.2 | 5.11 | 14.2 | 1.4 | -5.7 | 1.3 | 2.69", "7.5 | 5.16 | 18.6 | 1.5 | -7.1 | 1.7 | 2.725", "8.1 | 5.1 | 20.8 | 1.5 | -7.8 | 1.9 | 2.741", "8.8 | 4.98 | 22.9 | 1.5 | -8.6 | 2.1 | 2.758", "10.0 | 4.39 | 26.8 | 1.5 | -10.3 | 2.9 | 2.793"]}, "path_PBEsol_strain_percent_and_stress_GPa": "0.0 -0.07; 1.0 1.45; 2.5 3.2; 5.0 4.91; 6.2 5.29; 7.5 5.39; 8.8 5.25; 10.0 4.78", "path_RPBE_strain_percent_and_stress_GPa": "0.0 0.02; 1.0 1.13; 2.5 2.51; 5.0 3.88; 6.2 4.18; 7.5 4.25; 8.8 4.16; 10.0 3.85", "at_the_highest_stress_r2SCAN": {"space_group": "Fmmm (69)", "stresses_xx_yy_zz_yz_xz_xy_GPa_tension_positive": [0.01, 0.01, 5.16, 0.0, 0.0, 0.0], "bonds_in_the_cell_with_their_lengths_unstrained_and_here_ang": ["2 Cu–Cu: 2.53 to 2.72", "4 Cu–Cu: 2.54 to 2.73", "4 Cu–Cu: 2.55 to 2.74", "4 Cu–Cu: 2.53 to 2.71", "2 Cu–Zn: 2.55 to 2.73", "2 Cu–Cu: 2.53 to 2.58", "4 Cu–Cu: 2.53 to 2.57", "6 more sets", "16 Cu–Cu: 2.53 to 2.50", "8 Cu–Cu: 2.55 to 2.51", "8 Cu–Cu: 2.53 to 2.49"], "structure": {"cell_ang": [[3.33, 0.0, 5.451], [3.33, -5.156, 0.0], [3.33, 5.156, 0.0]], "atoms_ang": ["Cu 1.676 1.295 1.372", "Cu 3.330 2.578 2.726", "Cu 4.983 3.861 4.079", "Cu 1.676 -1.295 1.372", "Cu 3.330 0.000 2.725", "Cu 5.006 1.295 4.079", "Cu 3.330 2.575 0.000", "Cu 3.330 -2.578 2.726", "Cu 5.006 -1.295 4.079", "Cu 3.330 0.000 0.000", "Cu 4.983 1.295 1.372", "Cu 4.983 -3.861 4.079", "Cu 3.330 -2.575 0.000", "Cu 4.983 -1.295 1.372", "Cu 6.659 0.000 2.726", "Zn 0.000 0.000 0.000"]}}, "run_times": ["r²SCAN relaxation of the crystal, in VASP, 2 runs (1 atoms): 19 to 227 s each on 16 vCPUs (AMD EPYC).", "r²SCAN relaxations of the crystal with its guest, in VASP (16 atoms): 1,227 s on 32 vCPUs (Intel Xeon).", "r²SCAN relaxations along the path, in VASP, 6 runs (16 atoms): 1,318 to 2,035 s each on 32 vCPUs (AMD EPYC, Intel Xeon).", "r²SCAN relaxations along the path, in VASP, 3 runs (1 atoms): 494 to 1,448 s each on 16 vCPUs (AMD EPYC).", "r²SCAN phonons and stiffness of the unstrained crystal, in VASP (32 atoms): 7,975 s on 32 vCPUs (AMD EPYC).", "r²SCAN phonons and stiffness of the strained crystal, in VASP (32 atoms): 3,327 s on 32 vCPUs (AMD EPYC).", "PBEsol relaxation of the crystal, in VASP (16 atoms): 423 s on 32 vCPUs (AMD EPYC).", "PBEsol relaxations along the path, in VASP, 3 runs (16 atoms): 1,283 to 2,472 s each on 32 vCPUs (AMD EPYC, Intel Xeon).", "RPBE relaxation of the crystal, in VASP (16 atoms): 275 s on 32 vCPUs (AMD EPYC).", "RPBE relaxations along the path, in VASP, 4 runs (16 atoms): 1,215 to 1,788 s each on 32 vCPUs (AMD EPYC, Intel Xeon).", "PBEsol relaxation of the crystal, in VASP (1 atoms): 31 s on 16 vCPUs (AMD EPYC).", "PBEsol relaxations along the path, in VASP (1 atoms): 369 s on 16 vCPUs (AMD EPYC).", "RPBE relaxation of the crystal, in VASP (1 atoms): 19 s on 16 vCPUs (AMD EPYC).", "RPBE relaxations along the path, in VASP (1 atoms): 271 s on 16 vCPUs (AMD EPYC)."]}